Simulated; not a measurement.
{"reaction": "TaH3Cp2 + SiH3N(CH3)2 → TaH2(N(CH3)2)Cp2 + SiH4", "what": "Exchange of ligands in the gas: H on Ta changes places with N(CH3)2 on the Si of SiH3N(CH3)2.", "abbreviations": {"Cp": "cyclopentadienyl, C5H5"}, "about": "One reaction of two uncharged molecules in the gas. The first is a precursor for atomic layer or chemical vapour deposition, a fragment of one or the product of its earlier exchanges, and the other a co-reactant, etchant, by-product or radical that it may meet. Such reactions run where doses overlap, and are only analogues of those on a surface. The reaction was listed by rule, so the same pair may react faster in another way, and its molecules may never have been made. Each is taken as a monomer, though some, such as BH3 and many of Al's, dimerise. Formulas show which atoms are joined, and no multiple bonds.", "method": {"program": "PySCF 2.15.1, in Gaussian basis sets with density fitting. Elements beyond Kr have scalar-relativistic core potentials, and lighter ones no relativity.", "search": "The learned potential OrbMol-v2 searched each molecule's shapes, conformers and spins. It sought the path from random guesses with the bonds half made, and by drawing the free molecules together, and followed each saddle down on both sides. Isomers of one complex are taken to interconvert freely.", "structures": "The lowest few forms of each molecule and the lowest path's saddles were relaxed in ωB97X-D3(BJ), in def2-TZVP with def2-SVP on C and H. So were that path's intermediates, and the reactants' complex and the deepest one where the potential binds them by over 34 kJ/mol, in one whole spin. That functional also gave the harmonic vibrations (by finite differences), the dipoles, the Mayer bond orders and the Hirshfeld charges, whose free atoms are spherical, spin-restricted Hartree–Fock ones.", "energies": "Single points on those structures in def2-TZVPD, with no counterpoise correction. ωB97M-V is the main method, and each molecule has the spin that is lowest in it. Open shells are unrestricted, and so is a singlet saddle, pair's complex or molecule with a partly filled d shell, where ωB97X-D3(BJ) finds that lower. Those states were tested for stability only in that functional, from which the others start. The d⁰ molecules of Cr, Ru and Os were tested too, unless a doubt says otherwise, but are taken as open shells only where all four functionals prefer that by 8 kJ/mol or more, since exact exchange favours it. Other singlet molecules are restricted and untested. r²SCAN has no exact exchange, and usually puts barriers too low. Spin–orbit coupling is left out, but for the levels of free O, OH and halogen atoms, which are from separate first-order PBE0 runs in our DFT code.", "thermal_terms": "Ideal gases at 1 bar, of rigid rotors with unscaled harmonic vibrations, each in one conformer. The entropy of modes under about 100 cm⁻¹ is damped by Grimme's formula. All the methods share these terms.", "rates": "Transition-state theory from the free reactants over each saddle, with Eckart's tunnelling. That is in series with their meeting, as hard spheres 5 Å across, and with the products' parting, by detailed balance with such a meeting (or for a single product, with its falling apart at kT/h). They're forward rates, in the limit of high pressure, with any complex in a steady state. An error of 10 kJ/mol changes one eightfold at 300 °C. The shared entropies' error can be tenfold too, and isn't in the spread."}, "known_errors": ["Against measurements on small molecules, ωB97M-V missed three of our five marks. Its reaction enthalpies are off by 7 kJ/mol on average (8%) in 27 cases with no transition metal, which passed, and by 20 (24%) in 14 with one, which missed. Its 16 rates of abstraction are off threefold on average, which passed. Its 12 other rates are off twentyfold, and their changes between like cases by 106%, which missed. The worst are its only two of transition metals: Ti(NMe2)4 with NH3 is ten million times too slow, for no known reason, and Fe(CO)4 with H2, which changes spin, 20,000 times too fast. Its 20 activation energies are off by 7 kJ/mol (42%), which missed. In that order CCSD(T), which lacks that Ti case, is off by 6%, 16%, elevenfold, eightfold and 21%. Four more cases have no calculated rate. Nearly all the rates are of silanes and germanes, and none is of Mo, W, Ru, Rh or Ir, nor of an exchange between centres, a silylation, an addition to an oxo or a transfer of O.", "In 47 random cases with a rate, most of them small, a separate search from other random starts gave one over ten times higher in 1 (2%), by 300,000 times, and over ten times lower in 2.", "DFT refines only the potential's lowest saddle for a stage, unless that fails. "], "molecules": {"TaH3Cp2": {"spin": "singlet", "reacting_bonds": ["Ta–H 1.77 Å, order 0.92"], "charges_e": ["Ta +0.25"], "dipole_D": 2.84, "symmetry_number": 2}, "SiH3N(CH3)2": {"spin": "singlet", "reacting_bonds": ["Si–N 1.72 Å, order 1.11"], "charges_e": ["Si +0.34"], "dipole_D": 1.06, "symmetry_number": 1}, "TaH2(N(CH3)2)Cp2": {"spin": "singlet", "reacting_bonds": ["Ta–N 2.09 Å, order 0.94"], "charges_e": ["Ta +0.39"], "dipole_D": 2.67, "symmetry_number": 1}, "SiH4": {"spin": "singlet", "reacting_bonds": ["Si–H 1.48 Å, order 0.96"], "charges_e": ["Si +0.29"], "dipole_D": 0.0, "symmetry_number": 12}}, "reaction_enthalpy_at_298_K_kJ_mol": {"ωB97M-V": 64.3, "PW6B95-D3(BJ)": 57.9, "PBE0-D3(BJ)": 64.9, "r²SCAN-D4": 58.8, "range": "7.0 kJ/mol, 11% of their mean size", "signs": "agree"}, "of_which_zero_point_kJ_mol": -3.8, "reaction_entropy_at_298_K_J_mol_K": -31.6, "ωB97M-V_reaction_free_energy_at_1_bar_kJ_mol": {"100 °C": 76.2, "200 °C": 79.4, "300 °C": 82.7, "400 °C": 85.9}, "paths": [{"whole_spin": "singlet", "tries": 208, "path": "The lowest found. A lower one may exist.", "stages": [{"imaginary_mode_cm-1": "263i", "enthalpy_over_the_free_reactants_at_298_K_kJ_mol": {"ωB97M-V": 129.8, "PW6B95-D3(BJ)": 109.6, "PBE0-D3(BJ)": 129.4, "r²SCAN-D4": 130.9, "range": "21.3 kJ/mol, 17% of their mean size", "signs": "agree"}, "of_which_zero_point_kJ_mol": 13.1, "entropy_at_298_K_J_mol_K": -213.3, "parting": ["Ta–H 2.33 Å, order 0.21", "Si–N 2.01 Å, order 0.52"], "forming": ["Ta–N 2.37 Å, order 0.47", "Si–H 1.52 Å, order 0.73"], "other_bonds_between_the_two": ["Ta–Si 3.16 Å, order 0.14"], "charge_on_the_first_reactants_atoms_e": 0.31, "structure_Å": "Ta 0.00 0.00 0.00; C -2.13 0.97 0.52; H -2.78 1.29 -0.29; C -2.11 -0.32 1.12; H -2.73 -1.17 0.85; C -1.12 -0.31 2.14; H -0.86 -1.14 2.80; C -0.58 0.99 2.19; H 0.19 1.32 2.89; C -1.18 1.78 1.19; H -0.97 2.83 0.98; C -0.70 -0.05 -2.35; H -0.91 0.88 -2.88; C -1.64 -0.87 -1.68; H -2.70 -0.65 -1.57; C -0.96 -1.96 -1.12; H -1.39 -2.76 -0.52; C 0.41 -1.88 -1.53; H 1.19 -2.59 -1.27; C 0.56 -0.71 -2.29; H 1.49 -0.35 -2.72; H 2.19 -0.60 -0.51; H 0.84 -1.25 0.90; H 0.44 1.51 -0.76; C 2.53 0.29 2.10; H 1.88 0.22 2.99; H 2.76 -0.74 1.78; H 3.47 0.77 2.40; N 1.90 1.02 0.99; C 1.93 2.45 1.28; H 2.98 2.79 1.39; H 1.48 3.01 0.45; H 1.41 2.72 2.22; Si 3.02 0.67 -0.64; H 3.63 0.15 -1.96; H 4.28 0.73 0.17; H 2.59 1.99 -1.20"}]}], "rates": {"°C": [100, 200, 300, 400], "log10_rate_constant_cm3_per_molecule_and_s": {"ωB97M-V": [-35.7, -31.7, -29.0, -27.1], "PW6B95-D3(BJ)": [-32.9, -29.4, -27.2, -25.5], "PBE0-D3(BJ)": [-35.6, -31.6, -29.0, -27.1], "r²SCAN-D4": [-35.8, -31.8, -29.1, -27.2], "range": [2.9, 2.4, 1.9, 1.7]}, "ωB97M-V_log10_chance_per_collision": [-26.1, -22.2, -19.5, -17.7], "ωB97M-V_limited_at_300_°C_by": "a saddle", "ωB97M-V_tunnelling_factor_at_the_highest_saddle": [1.0, 1.0, 1.0, 1.0]}, "run_times": ["search over shapes, conformers and spins, with the learned potential OrbMol-v2, 3 runs (5 to 24 atoms): 13 to 188 s each on 4 vCPUs (AMD EPYC, Intel Xeon).", "ωB97X-D3(BJ) relaxations and vibrations, and single points in four functionals, in PySCF (24 atoms): 2,384 s on 8 vCPUs (AMD EPYC).", "ωB97X-D3(BJ) relaxations and vibrations, and single points in four functionals, in PySCF, 2 runs (5 to 13 atoms): 24 to 245 s each on 4 vCPUs (AMD EPYC).", "search over shapes, conformers and spins, with the learned potential OrbMol-v2 (32 atoms): 239 s on 16 vCPUs (AMD EPYC).", "ωB97X-D3(BJ) relaxations and vibrations, and single points in four functionals, in PySCF (32 atoms): 4,284 s on 16 vCPUs (AMD EPYC).", "search for a reaction's path, with the learned potential OrbMol-v2, 2 runs (37 atoms): 2,890 to 3,963 s each on 16 vCPUs (AMD EPYC).", "ωB97X-D3(BJ) saddle search and vibrations, and single points in four functionals, in PySCF (37 atoms): 6,970 s on 16 vCPUs (AMD EPYC)."]}